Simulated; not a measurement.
{"material": "P6/mmm NdGa₂(0001) on Pca2₁ ZrO₂(100)", "family": "metals on semiconductors and insulators", "design": {"substrate": "ZrO2 Pca2_1", "film": "NdGa2", "fit": 1}, "method": "One abrupt interface between two stoichiometric slabs in vacuum, at 0 K, with the film strained to the substrate. Indices are on the axes of each space group's standard setting. Each crystal was relaxed beforehand in r²SCAN+rVV10 in VASP. The learned potential PET-MAD ranked its faces and endings, and with D3 chose the arrangement, and but for magnetic metals and some other magnets set the film's thinning and inner displacements and each slab's far face, which DFT holds as they are. r²SCAN+rVV10 in our DFT code (PAW, 480 eV, dipole correction) relaxed up to 6 Å on each side of the interface, and the same atoms of each slab alone, for up to three pairs of endings. The values are those of the pair with the highest work of separation less the cost of its two cuts, which is the potential's less what the bare slabs gain in DFT. Band edges are those of the unstrained bulk crystals in HSE06, plus any spin–orbit shift from r²SCAN in VASP, lined up by the atoms' potentials in each slab's middle, and followed to the interface along any field there.", "check_against_measurements": {"summary": "The barriers were compared with published measurements on 249 pairs, whatever face was measured and with a pair's two barriers related by its measured gap, and were 0.45 eV off for electrons and 0.53 for holes (root mean square), with the largest misses on wide gaps. Their differences between two substrates under one metal beat predicting none, though for electrons only narrowly without the gaps of over 5 eV, but those between two metals on one substrate didn't: they were 0.44 eV off against 0.38, though 70% of those measured at 0.2 eV or more had the right sign. The works were compared with those of 62 pairs, mostly from liquid drops on ceramics or glass and then raised by 28% (the median by which the solid metals' calculated surface energies exceed their liquids' measured surface tensions), and were 0.76 J/m² too high on average, most of all on nitrides, SiC and diamond, and their differences were worse than predicting none (1.04 against 0.54 J/m²). The dipole is unchecked. Where two metals' barriers were calculated to differ by 0.65 eV or more, the measured difference was typically a third of that, so a ranking of metals is the calculation's, and may not hold in real contacts. The 25 electron barriers that were calculated at 0.6 eV or less, with 1.5 eV or more for holes, were 0.5 eV too low on average. About a fifth of the library was added after this comparison: most of its magnets, ordered alloys and semimetals, every crystal of over 24 atoms, and those with Pr, Nd or a noble gas. Eleven electron barriers with those metals, seven of them Cr's, were then 0.77 eV off, or 0.43 without Cr on BN, which was 2.2 eV too low. Three more were stopped unfinished.", "properties": {"electron barrier": {"bar": "missed, with an error in a change of substrate of 0.63 eV, against a bar of 0.40 and 1.31 for predicting no change", "least_change_taken_as_resolved": "0.65 eV"}, "hole barrier": {"bar": "missed, with an error in a change of substrate of 0.80 eV, against a bar of 0.40 and 1.71 for predicting no change", "least_change_taken_as_resolved": "0.8 eV"}}, "failed": {"a barrier's change between two metals on one substrate": "an error of 0.44 eV, against a bar of 0.40 and 0.38 for predicting no change", "work of separation": "an error in a change of 1.04 J/m², against a bar of 0.45 and 0.54 for predicting no change"}}, "known_limit": "Against measurements of liquid metals on crystals with a gap, this method's works of separation did worse than predicting no change. They are those of ideal, clean faces, and can be many times the measured ones, above all on diamond, SiC and nitrides.", "warnings": ["The 4f electrons of Nd are held in the core, as for a trivalent atom, by pslibrary's PAW files with an added f projector that was set by agreement with VASP.", "Nothing tests how far the two crystals would react in time, or whether this interface could be grown. Other faces, endings or oxygen contents can give very different values."], "caution": "Some of these results are doubtful; see the notes after them.", "substrate": {"formula": "ZrO2", "space_group": "Pca2_1", "lattice_lengths_A": [5.272, 5.064, 5.085], "face": "(100)", "cells_in_the_ending": 1, "outer_planes_before_relaxing": "O, O at 0.5 Å, Zr at 1.1 Å, Zr at 1.4 Å (the cut goes through a plane of O₂, and leaves it partly filled, with O)", "on_the_relaxed_bare_face": "each element's outermost atom lies at a depth of 0.0 Å for O and 0.9 Å for Zr", "hse06_gap_eV": 5.5, "r2scan_rvv10_gap_without_spin_orbit_coupling_eV": 4.39, "spin_orbit_coupling_included": true, "bare_ionisation_energy_eV": 8.54, "bare_electron_affinity_eV": 3.04}, "film": {"formula": "NdGa2", "space_group": "P6/mmm", "lattice_lengths_A": [4.232, 4.232, 4.293], "face": "(0001)", "cells_in_the_ending": 1, "outer_planes_before_relaxing": "Nd, Ga₂ at 2.1 Å", "on_the_relaxed_bare_face": "each element's outermost atom lies at a depth of 0.0 Å for Nd and 1.9 Å for Ga", "note": "The lattice lengths are the unstrained crystal's, and the bare levels the strained film's.", "bare_work_function_eV": 3.57}, "fit": "5 cells of NdGa₂(0001) on 3 of ZrO₂(100), with [1-100] along [011], in 77.3 Å² and 171 atoms; the film is strained by +1.8% and −2.1% in the plane and +0.4% along its normal", "values": {"electron_barrier_eV": 0.93, "hole_barrier_eV": 4.57, "work_of_separation_J_per_m2": 1.96, "shortest_distance_across_A": 2.24, "interface_dipole_eV": -0.39}, "standard_errors": {}, "definitions": {"electron_barrier_eV": "The substrate's conduction edge less the Fermi level.", "hole_barrier_eV": "The Fermi level less the substrate's valence edge.", "work_of_separation_J_per_m2": "The energy to part the interface into two relaxed slabs, with the film still strained.", "shortest_distance_across_A": "The shortest distance between an atom of the substrate and one of the film.", "interface_dipole_eV": "How far joining raises the film's levels against the substrate's, from where a common vacuum level puts them."}, "search": ["the learned potential PET-MAD, with D3's dispersion, relaxed 32 placings of 2 pairs of endings, and has a work of separation of 2.08 J/m² for this one", "ZrO₂ ends, before relaxing and in one cell of its face, in O, O at 0.5 Å, Zr at 1.1 Å, Zr at 1.4 Å (the cut goes through a plane of O₂, and leaves it partly filled, with O)", "NdGa₂ ends, before relaxing and in one cell of its face, in Nd, Ga₂ at 2.1 Å", "the potential has no spin, and was given La in place of Nd"], "other_endings": ["in the same DFT with NdGa₂ ending in Ga₂, Nd at 2.1 Å, which ranks 1.03 J/m² behind: electron barrier 0.71 eV, hole barrier 4.79 eV, dipole +0.67 eV and work of separation 0.96 J/m², with a bare work function of 4.42 eV for NdGa₂ and Ga–O nearest across (its joined cell's furthest atom, of O, moved 2.20 Å; less sure, for a rearranged joined cell)"], "bonding": "shortest distance across 2.24 Å (Nd–O, the film's atom first); contacts within 1.17 times their covalent radii and 0.7 Å of both atoms' shortest: Nd–O 10.4 per nm² at 2.24–2.75 Å", "structure": {"cell_A": [[5.064, 5.085, 0.0], [-10.128, 5.085, 0.0], [0.0, 0.0, 44.8]], "symbols": "O O Zr Zr O O O O Zr Zr O O O O Zr Zr O O O O Zr Zr O O O O Zr Zr O O O O Zr Zr O O O O Zr Zr O O O O Zr Zr O O O O Zr Zr O O O O Zr Zr O O O O Zr Zr O O O O Zr Zr O O O O Zr Zr O O O O Zr Zr O O O O Zr Zr O O O O Zr Zr O O O O Zr Zr O O O O Zr Zr O O O O Zr Zr O O O O Zr Zr O O O O Zr Zr O O Ga Ga Nd Ga Ga Nd Ga Ga Nd Ga Ga Nd Ga Ga Nd Ga Ga Nd Ga Ga Nd Ga Ga Nd Ga Ga Nd Ga Ga Nd Ga Ga Nd Ga Ga Nd Ga Ga Nd Ga Ga Nd Ga Ga Nd", "substrate_atoms": 126, "positions_from_the_learned_potential_A": [[-5.04, 3.84, 7.04], [-2.56, 6.23, 7.22], [-3.85, 7.64, 7.99], [-1.23, 5.04, 8.14], [-2.32, 8.57, 8.84], [-4.97, 6.35, 9.1], [-4.95, 8.89, 9.64], [-2.3, 5.95, 9.96], [-1.21, 7.63, 10.58], [-3.87, 5.06, 10.87], [-2.86, 8.4, 11.47], [-0.18, 6.35, 11.88], [-5.25, 3.8, 12.21], [-2.89, 5.79, 12.68], [-3.88, 7.64, 13.21], [-1.18, 5.09, 13.54], [-2.17, 8.34, 14.07], [-4.87, 6.36, 14.6], [-4.87, 8.9, 14.79], [-2.17, 5.79, 15.31], [-1.18, 7.64, 15.85], [-3.88, 5.09, 16.17], [-2.89, 8.34, 16.71], [-0.19, 6.36, 17.24], [-5.26, 3.81, 17.42], [-2.89, 5.79, 17.95], [-3.88, 7.64, 18.49], [-1.18, 5.09, 18.81], [-2.17, 8.34, 19.35], [-4.89, 6.35, 19.87], [-4.88, 8.9, 20.13], [-2.2, 5.84, 20.6], [-1.2, 7.63, 21.11], [-3.87, 5.08, 21.41], [-2.79, 8.5, 22.09], [-0.16, 6.36, 22.48], [-5.22, 3.8, 22.77], [-2.83, 5.93, 23.24], [-3.87, 7.56, 23.77], [-1.16, 5.17, 24.08], [-2.38, 8.62, 24.77], [-5.2, 6.35, 24.94], [-5.04, 8.92, 7.04], [-7.62, 6.23, 7.22], [1.22, 2.55, 7.99], [-6.3, 5.04, 8.14], [2.74, 3.48, 8.84], [0.1, 1.27, 9.1], [0.11, 3.8, 9.64], [-7.36, 5.95, 9.96], [-6.28, 7.63, 10.58], [-8.94, 5.06, 10.87], [2.21, 3.31, 11.47], [-5.24, 6.35, 11.88], [-5.25, 8.89, 12.21], [-7.95, 5.79, 12.68], [1.18, 2.55, 13.21], [-6.24, 5.09, 13.54], [2.89, 3.25, 14.07], [0.19, 1.27, 14.6], [0.19, 3.81, 14.79], [-7.24, 5.79, 15.31], [-6.24, 7.64, 15.85], [-8.95, 5.09, 16.17], [2.17, 3.25, 16.71], [-5.26, 6.36, 17.24], [-5.26, 8.9, 17.42], [-7.95, 5.79, 17.95], [1.18, 2.55, 18.49], [-6.24, 5.09, 18.81], [2.89, 3.25, 19.35], [0.16, 1.27, 19.87], [0.2, 3.81, 20.14], [-7.3, 5.86, 20.61], [-6.28, 7.64, 21.11], [-8.98, 5.12, 21.43], [2.27, 3.4, 22.17], [-5.21, 6.34, 22.39], [-5.22, 8.86, 22.8], [-7.95, 5.98, 23.26], [1.08, 2.55, 23.83], [-6.34, 5.06, 23.88], [2.5, 3.53, 25.0], [-0.12, 1.25, 24.95], [0.03, 3.84, 7.04], [2.51, 6.23, 7.22], [-3.85, 2.55, 7.99], [3.83, 5.04, 8.14], [-2.32, 3.48, 8.84], [0.1, 6.35, 9.1], [-4.95, 3.8, 9.64], [2.77, 5.95, 9.96], [-1.21, 2.54, 10.58], [1.19, 5.06, 10.87], [-2.86, 3.31, 11.47], [-0.18, 1.26, 11.88], [-0.18, 3.8, 12.21], [2.17, 5.79, 12.68], [-3.88, 2.55, 13.21], [3.88, 5.09, 13.54], [-2.17, 3.25, 14.07], [0.19, 6.36, 14.6], [-4.87, 3.81, 14.79], [2.89, 5.79, 15.31], [-1.18, 2.55, 15.85], [1.18, 5.09, 16.17], [-2.89, 3.25, 16.71], [-0.19, 1.27, 17.24], [-0.19, 3.81, 17.42], [2.17, 5.79, 17.95], [-3.88, 2.55, 18.49], [3.88, 5.09, 18.81], [-2.17, 3.25, 19.35], [0.17, 6.35, 19.89], [-4.88, 3.81, 20.11], [2.84, 5.82, 20.63], [-1.2, 2.54, 21.12], [1.17, 5.1, 21.45], [-2.84, 3.3, 22.03], [-0.19, 1.26, 22.43], [-0.22, 3.82, 22.82], [2.18, 5.89, 23.37], [-3.87, 2.52, 23.77], [3.8, 4.94, 24.03], [-2.59, 3.7, 24.77], [-0.04, 6.59, 25.15], [-1.11, 5.7, 37.76], [-3.46, 6.39, 37.76], [-2.79, 4.02, 35.8], [-1.11, 5.71, 33.57], [-3.46, 6.4, 33.56], [-2.81, 4.04, 31.37], [-1.09, 5.67, 28.98], [-3.46, 6.37, 29.21], [-2.72, 3.94, 27.08], [-4.15, 8.75, 37.76], [3.63, 4.36, 37.76], [-5.83, 7.07, 35.8], [-4.15, 8.76, 33.57], [3.63, 4.37, 33.56], [-5.81, 7.06, 31.34], [-4.11, 8.71, 28.91], [3.63, 4.35, 29.34], [-6.02, 7.32, 26.89], [-5.16, 4.68, 37.76], [-7.51, 5.38, 37.76], [-1.78, 8.09, 35.8], [-5.16, 4.69, 33.57], [-7.52, 5.38, 33.56], [-1.78, 8.09, 31.33], [-5.2, 4.71, 28.81], [-7.51, 5.38, 29.24], [-1.64, 7.87, 26.87], [-2.12, 1.63, 37.76], [-4.47, 2.33, 37.76], [1.26, 5.04, 35.8], [-2.13, 1.64, 33.57], [-4.48, 2.33, 33.56], [1.26, 5.05, 31.37], [-2.17, 1.6, 28.98], [-4.5, 2.33, 29.27], [1.18, 4.97, 26.81], [1.93, 2.64, 37.76], [-0.42, 3.34, 37.76], [0.25, 0.97, 35.8], [1.93, 2.66, 33.57], [-0.43, 3.35, 33.56], [0.27, 0.96, 31.39], [1.91, 2.69, 29.01], [-0.44, 3.33, 29.35], [0.21, 0.96, 27.19]], "relaxed_positions_A": [[-5.04, 3.84, 7.04], [-2.56, 6.23, 7.22], [-3.85, 7.64, 7.99], [-1.23, 5.04, 8.14], [-2.32, 8.57, 8.84], [-4.97, 6.35, 9.1], [-4.95, 8.89, 9.64], [-2.3, 5.95, 9.96], [-1.21, 7.63, 10.58], [-3.87, 5.06, 10.87], [-2.86, 8.4, 11.47], [-0.18, 6.35, 11.88], [-5.25, 3.8, 12.21], [-2.89, 5.79, 12.68], [-3.88, 7.64, 13.21], [-1.18, 5.09, 13.54], [-2.17, 8.34, 14.07], [-4.87, 6.36, 14.6], [-4.87, 8.9, 14.79], [-2.17, 5.79, 15.31], [-1.18, 7.64, 15.85], [-3.88, 5.09, 16.17], [-2.89, 8.34, 16.71], [-0.19, 6.36, 17.24], [-5.26, 3.81, 17.42], [-2.89, 5.79, 17.95], [-3.88, 7.64, 18.49], [-1.18, 5.09, 18.81], [-2.17, 8.34, 19.35], [-4.87, 6.35, 19.82], [-4.88, 8.89, 20.11], [-2.18, 5.84, 20.58], [-1.17, 7.63, 21.13], [-3.84, 5.06, 21.43], [-2.74, 8.5, 22.11], [-0.15, 6.34, 22.45], [-5.16, 3.77, 22.75], [-2.83, 5.88, 23.24], [-3.91, 7.5, 23.85], [-1.14, 5.17, 24.12], [-2.28, 8.52, 24.76], [-5.26, 6.19, 24.93], [-5.04, 8.92, 7.04], [-7.62, 6.23, 7.22], [1.22, 2.55, 7.99], [-6.3, 5.04, 8.14], [2.74, 3.48, 8.84], [0.1, 1.27, 9.1], [0.11, 3.8, 9.64], [-7.36, 5.95, 9.96], [-6.28, 7.63, 10.58], [-8.94, 5.06, 10.87], [2.21, 3.31, 11.47], [-5.24, 6.35, 11.88], [-5.25, 8.89, 12.21], [-7.95, 5.79, 12.68], [1.18, 2.55, 13.21], [-6.24, 5.09, 13.54], [2.89, 3.25, 14.07], [0.19, 1.27, 14.6], [0.19, 3.81, 14.79], [-7.24, 5.79, 15.31], [-6.24, 7.64, 15.85], [-8.95, 5.09, 16.17], [2.17, 3.25, 16.71], [-5.26, 6.36, 17.24], [-5.26, 8.9, 17.42], [-7.95, 5.79, 17.95], [1.18, 2.55, 18.49], [-6.24, 5.09, 18.81], [2.89, 3.25, 19.35], [0.18, 1.26, 19.83], [0.21, 3.81, 20.1], [-7.28, 5.84, 20.58], [-6.26, 7.62, 21.13], [-8.95, 5.1, 21.46], [2.27, 3.36, 22.11], [-5.21, 6.32, 22.36], [-5.18, 8.82, 22.82], [-7.96, 5.96, 23.23], [1.06, 2.57, 23.86], [-6.39, 4.97, 23.83], [2.54, 3.45, 24.97], [-0.07, 1.23, 24.93], [0.03, 3.84, 7.04], [2.51, 6.23, 7.22], [-3.85, 2.55, 7.99], [3.83, 5.04, 8.14], [-2.32, 3.48, 8.84], [0.1, 6.35, 9.1], [-4.95, 3.8, 9.64], [2.77, 5.95, 9.96], [-1.21, 2.54, 10.58], [1.19, 5.06, 10.87], [-2.86, 3.31, 11.47], [-0.18, 1.26, 11.88], [-0.18, 3.8, 12.21], [2.17, 5.79, 12.68], [-3.88, 2.55, 13.21], [3.88, 5.09, 13.54], [-2.17, 3.25, 14.07], [0.19, 6.36, 14.6], [-4.87, 3.81, 14.79], [2.89, 5.79, 15.31], [-1.18, 2.55, 15.85], [1.18, 5.09, 16.17], [-2.89, 3.25, 16.71], [-0.19, 1.27, 17.24], [-0.19, 3.81, 17.42], [2.17, 5.79, 17.95], [-3.88, 2.55, 18.49], [3.88, 5.09, 18.81], [-2.17, 3.25, 19.35], [0.19, 6.35, 19.84], [-4.88, 3.81, 20.08], [2.86, 5.81, 20.59], [-1.17, 2.53, 21.12], [1.2, 5.07, 21.46], [-2.83, 3.26, 21.99], [-0.2, 1.23, 22.39], [-0.23, 3.82, 22.81], [2.17, 5.8, 23.35], [-3.82, 2.47, 23.75], [3.84, 4.88, 24.08], [-2.58, 3.66, 24.75], [0.06, 6.6, 25.17], [-1.11, 5.61, 37.51], [-3.45, 6.31, 37.5], [-2.78, 3.93, 35.54], [-1.11, 5.62, 33.31], [-3.46, 6.31, 33.31], [-2.8, 3.95, 31.22], [-1.09, 5.6, 29.06], [-3.47, 6.31, 29.0], [-2.69, 3.9, 27.01], [-4.14, 8.66, 37.51], [3.64, 4.27, 37.5], [-5.82, 6.99, 35.54], [-4.15, 8.68, 33.31], [3.63, 4.28, 33.31], [-5.82, 6.97, 31.19], [-4.13, 8.65, 29.01], [3.62, 4.28, 29.15], [-5.99, 7.32, 26.81], [-5.16, 4.59, 37.51], [-7.51, 5.29, 37.5], [-1.77, 8.0, 35.54], [-5.16, 4.61, 33.31], [-7.51, 5.3, 33.31], [-1.79, 8.01, 31.18], [-5.17, 4.6, 28.85], [-7.48, 5.3, 28.98], [-1.66, 7.79, 26.87], [-2.12, 1.54, 37.51], [-4.47, 2.24, 37.5], [1.27, 4.95, 35.54], [-2.12, 1.56, 33.31], [-4.47, 2.25, 33.31], [1.26, 4.96, 31.23], [-2.15, 1.54, 28.98], [-4.47, 2.25, 29.1], [1.17, 4.94, 26.83], [1.93, 2.56, 37.51], [-0.42, 3.26, 37.5], [0.26, 0.88, 35.54], [1.93, 2.57, 33.31], [-0.42, 3.26, 33.31], [0.26, 0.87, 31.22], [1.91, 2.58, 29.01], [-0.42, 3.26, 29.13], [0.21, 0.85, 27.12]], "largest_force_eV_per_A": 0.051}, "notes_on_the_results": {"warnings": ["ZrO₂'s bare levels, and so the dipole, are those of its partly filled plane, and may be far from a real surface's. So may the line-up, where the crystals hardly bond."]}, "run_times": ["structure search with the learned potential PET-MAD and D3 (171 atoms): 312 s on 16 vCPUs (Intel Xeon).", "r²SCAN+rVV10 potentials and edges of a bulk crystal in our DFT code (12 atoms): 8 s on 16 vCPUs (Intel Xeon).", "HSE06 band edges of a bulk crystal in our DFT code (12 atoms): 8 s on 16 vCPUs (AMD EPYC).", "r²SCAN+rVV10 relaxation of a slab in our DFT code, 3 runs (126 to 171 atoms): 143 to 1,383 s each on 16 vCPUs (AMD EPYC).", "r²SCAN+rVV10 single point of a slab in our DFT code, 2 runs (171 atoms): 408 to 519 s each on 60 vCPUs (Intel Xeon).", "r²SCAN+rVV10 single point of a slab in our DFT code (126 atoms): 282 s on 16 vCPUs (AMD EPYC).", "r²SCAN+rVV10 relaxation of a slab in our DFT code, 2 runs (45 atoms): 392 to 404 s each on 16 vCPUs (AMD EPYC).", "r²SCAN+rVV10 single point of a slab in our DFT code, 2 runs (45 atoms): 247 to 424 s each on 16 vCPUs (AMD EPYC, Intel Xeon).", "r²SCAN+rVV10 relaxation of a slab in our DFT code (171 atoms): 10,272 s on 16 vCPUs (Intel Xeon)."]}